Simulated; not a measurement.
{"formula": "V2Pt", "space_group": "Fmmm", "property": "orbital make-up of the electronic states", "method": {"name": "r²SCAN, with Löwdin's projections of the states", "program": "our DFT code", "known_error": "In our tests on 61 crystals, our DFT code and VASP agreed within 0.05 eV on a centre and 1 point on a share nine times in ten, but another choice of orbitals often changes a share by 10 to 60% of itself, and typically moves a centre by 0.1 eV, or by 0.3 for an early metal's d and 0.7 for a metal's p."}, "notes": ["Our DFT code projects the states on free atoms' orbitals, made orthogonal by Löwdin's method, and our own script averages over energy, so counts and shares are approximate.", "A shell's centre is the mean energy of the middle 80% of its filled states, over all its element's atoms, and its marks are the means around their 10% and 90% points. Its count includes its share of the bonds, so a formally empty shell has one too.", "Energies are from the Fermi level, and states are counted down to −12 eV, or −17 for V 3d. A shell may have gaps between its marks, so its centre is a mean and needn't be a level. Weight in a distant band can pull a mark far out, and the centre too.", "Densities of states are of both spins, and are converged to about 5%, except beside narrow peaks and in dips. Those at the Fermi level are averaged over about 0.1 eV, so beside a steep edge they take in its tail.", "The rest of the states lies in shells that aren't named, such as most elements' outer s, or in no orbital, as between the atoms. Most metals' empty p shells aren't projected on, so their neighbours' counts and shares take in part of that weight.", "These states are calculated without spin–orbit coupling, which would split Pt 5d."], "caution": "The crystal's structure or ground state is in some doubt; see the notes after the results.", "values": {"filled_shells": {"V 3d": {"electrons_per_atom": 3.9, "centre_eV": -1.53, "lower_mark_eV": -4.2, "upper_mark_eV": -0.3}, "Pt 5d": {"electrons_per_atom": 8.9, "centre_eV": -4.25, "lower_mark_eV": -6.2, "upper_mark_eV": -1.8}}, "states_at_the_fermi_level_per_eV_per_atom": 1.03, "mean_states_per_eV_per_atom_in_ranges_from_the_fermi_level": {"−1.5 to 0 eV": 1.23, "−0.3 to 0 eV": 1.24, "0 to 0.3 eV": 0.83, "0 to 1.5 eV": 0.98}, "shares_at_the_fermi_level_percent": {"V 3d": 81, "Pt 5d": 8, "the rest": 11}, "states_at_the_fermi_level_per_eV_per_atom_of_its_element": {"V 3d": 1.25, "Pt 5d": 0.26}}, "structure": {"cell": {"a": 3.696, "b": 3.829, "c": 11.926}, "sites": [["V", "8i", 0, 0, 0.3349], ["Pt", "4a", 0, 0, 0]], "relaxed_in": "r²SCAN", "starting_structure": "a guess, made by putting other elements into a structure that a learned potential had relaxed, and scaling its cell"}, "ground_state": {"method": "r²SCAN", "program": "our DFT code", "energy_above_hull_meV_per_atom": 169, "magnetic_order": "antiferromagnetic", "kind_of_order_is_decided_in_this_method": false}, "notes_on_the_results": {"notes": ["Within 1.5 eV of the Fermi level the density of states, per eV and atom and averaged over about 0.1 eV, is highest (1.71) at −1.15 eV. It stays above half of that from −2.93 to +0.13 eV, which reaches beyond those 1.5 eV. Within 1.5 eV of the Fermi level it is lowest (0.48) at +0.50 eV.", "The remaining notes are on the crystal's structure and ground state.", "The crystal's relaxation moved far from the starting structure.", "Another structure of this formula, one built by analogy with a form of Nb₂Pt, in space group P4_2/mnm, lies 67 meV per atom below the crystal.", "The magnetic order is undecided, since the lowest states are too close to rank with confidence. DFT often gives a metal weak moments that the real one lacks, so this one's may not be real."]}, "run_times": {"this_property": ["Our DFT code, r²SCAN single point with density of states (6 atoms, 10×10×10 k-mesh, 18×18×18 k-mesh for the density of states, spin-polarised): 65 s on 16 vCPUs (AMD EPYC)."]}}